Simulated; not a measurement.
{"material": "C2/c LaNbO₄(22-1) on R3m InSe(0001)", "family": "junctions of semiconductors and insulators", "design": {"substrate": "InSe R3m", "film": "LaNbO4", "fit": 1}, "method": "One abrupt interface between two stoichiometric slabs in vacuum, at 0 K, with the film strained to the substrate. Indices are on the axes of each space group's standard setting. Each crystal was relaxed beforehand in r²SCAN+rVV10 in VASP. The learned potential PET-MAD ranked its faces and endings, and with D3 chose the arrangement, and but for magnetic metals and some other magnets set the film's thinning and inner displacements and each slab's far face, which DFT holds as they are. r²SCAN+rVV10 in our DFT code (PAW, 480 eV, dipole correction) relaxed up to 6 Å on each side of the interface, and the same atoms of each slab alone, for up to three pairs of endings. The values are those of the pair with the highest work of separation less the cost of its two cuts, which is the potential's less what the bare slabs gain in DFT. Band edges are those of the unstrained bulk crystals in HSE06, plus any spin–orbit shift from r²SCAN in VASP, lined up by the atoms' potentials in each slab's middle, and followed to the interface along any field there.", "check_against_measurements": {"summary": "The valence offsets were compared with published measurements on 103 pairs, whatever face was measured, and the conduction offsets on 40, many of them derived from measured gaps. They were 0.91 and 0.93 eV off (root mean square). Half of the valence offsets were within 0.38 eV, but 19 missed by over 1 eV, and the worst by 3.9 eV. Sorted afterwards, those with a face that is said to be made neutral by a partly filled plane, or with a warning of a field, did no better than predicting no change, and those with a gap of over 6 eV were about 1.2 eV off. The work and the dipole are unchecked. About a fifth of the library was added after this comparison: most of its magnets, ordered alloys and semimetals, every crystal of over 24 atoms, and those with Pr, Nd or a noble gas.", "properties": {"valence offset": {"bar": "missed, with a mean error in a change of 0.92 eV, against a bar of 0.35 and 1.76 for predicting no change", "least_change_taken_as_resolved": "0.95 eV"}, "conduction offset": {"bar": "missed, with a mean error in a change of 0.70 eV, against a bar of 0.35 and 1.42 for predicting no change", "least_change_taken_as_resolved": "0.95 eV"}}}, "known_limit": "Our DFT code often warns that a k-mesh, which is shifted off Γ, lacks the crystal's symmetry. For 107 bulk crystals with that warning, the HSE06 gaps were within 0.1 eV of VASP's. Its effect on the slabs is untested.", "warnings": ["Nothing tests how far the two crystals would react in time, or whether this interface could be grown. Other faces, endings or oxygen contents can give very different values."], "caution": "Some of these results are doubtful; see the notes after them.", "substrate": {"formula": "InSe", "space_group": "R3m", "lattice_lengths_A": [4.022, 4.022, 25.297], "face": "(0001)", "cells_in_the_ending": 1, "outer_planes_before_relaxing": "Se, In at 1.3 Å", "on_the_relaxed_bare_face": "each element's outermost atom lies at a depth of 0.0 Å for Se and 1.3 Å for In", "hse06_gap_eV": 1.12, "r2scan_rvv10_gap_without_spin_orbit_coupling_eV": 0.8, "spin_orbit_coupling_included": true, "bare_ionisation_energy_eV": 5.68, "bare_electron_affinity_eV": 4.56}, "film": {"formula": "LaNbO4", "space_group": "C2/c", "lattice_lengths_A": [7.321, 11.467, 5.193], "face": "(22-1)", "cells_in_the_ending": 1, "outer_planes_before_relaxing": "O, O₃ at 1.1 Å, La₂Nb₂ at 1.7 Å, O₃ at 2.3 Å (the cut goes through a plane of O₂, and leaves it partly filled, with O)", "on_the_relaxed_bare_face": "each element's outermost atom lies at a depth of 0.0 Å for O, 1.6 Å for Nb and 1.7 Å for La", "note": "The lattice lengths are the unstrained crystal's, and the bare levels the strained film's.", "hse06_gap_eV": 5.26, "r2scan_rvv10_gap_without_spin_orbit_coupling_eV": 4.21, "spin_orbit_coupling_included": true, "bare_ionisation_energy_eV": 7.64, "bare_electron_affinity_eV": 2.38}, "fit": "1 cell of LaNbO₄(22-1) on 4 of InSe(0001), with [1-10] along [10-10], in 56.0 Å² and 120 atoms; the film is strained by +4.2% and +0.4% in the plane and −1.6% along its normal", "values": {"valence_offset_eV": -2.16, "conduction_offset_eV": 1.98, "work_of_separation_J_per_m2": 0.42, "shortest_distance_across_A": 2.28, "interface_dipole_eV": -0.2, "alignment": "straddling (type I), with the lower conduction edge in InSe and the higher valence edge in InSe"}, "standard_errors": {}, "definitions": {"valence_offset_eV": "The film's valence edge less the substrate's.", "conduction_offset_eV": "The film's conduction edge less the substrate's.", "work_of_separation_J_per_m2": "The energy to part the interface into two relaxed slabs, with the film still strained.", "shortest_distance_across_A": "The shortest distance between an atom of the substrate and one of the film.", "interface_dipole_eV": "How far joining raises the film's levels against the substrate's, from where a common vacuum level puts them."}, "search": ["the learned potential PET-MAD, with D3's dispersion, relaxed 32 placings, and has a work of separation of 0.41 J/m² for this one", "InSe ends, before relaxing and in one cell of its face, in Se, In at 1.3 Å", "LaNbO₄ ends, before relaxing and in one cell of its face, in O, O₃ at 1.1 Å, La₂Nb₂ at 1.7 Å, O₃ at 2.3 Å (the cut goes through a plane of O₂, and leaves it partly filled, with O)"], "other_endings": [], "bonding": "shortest distance across 2.28 Å (O–In, the film's atom first); contacts within 1.17 times their covalent radii and 0.7 Å of both atoms' shortest: O–In 1.8 per nm² at 2.28 Å, La–Se 3.6 per nm² at 3.70–3.77 Å", "structure": {"cell_A": [[0.0, 6.966, 0.0], [-8.044, 0.0, 0.0], [0.0, 0.0, 56.0]], "symbols": "Se In In Se Se In In Se Se In In Se Se In In Se Se In In Se Se In In Se Se In In Se Se In In Se Se In In Se Se In In Se Se In In Se Se In In Se O O O O Nb La La Nb O O O O O O O O Nb La La Nb O O O O O O O O Nb La La Nb O O O O O O O O Nb La La Nb O O O O O O O O Nb La La Nb O O O O O O O O Nb La La Nb O O O O", "substrate_atoms": 48, "positions_from_the_learned_potential_A": [[-2.01, 3.49, 6.98], [-4.02, 2.33, 8.25], [-4.02, 2.32, 11.05], [-0.0, 0.0, 12.32], [-4.02, 2.32, 15.42], [-2.01, 1.16, 16.69], [-2.01, 1.16, 19.48], [-4.02, 2.32, 20.75], [-2.01, 1.16, 23.85], [-4.02, 0.0, 25.3], [-6.09, 3.46, 27.86], [-1.82, 1.26, 29.17], [-4.02, 0.01, 6.98], [-6.03, 5.81, 8.25], [-6.03, 5.81, 11.05], [-2.01, 3.48, 12.32], [-6.03, 5.81, 15.42], [-4.02, 4.64, 16.69], [-4.02, 4.64, 19.48], [-6.03, 5.81, 20.75], [-4.02, 4.64, 23.85], [-6.04, 3.48, 25.08], [-8.03, 0.02, 27.78], [-4.0, 4.42, 29.12], [-6.03, 3.49, 6.98], [-8.04, 2.33, 8.25], [-0.0, 2.32, 11.05], [-4.02, 0.0, 12.32], [-0.0, 2.32, 15.42], [-6.03, 1.16, 16.69], [-6.03, 1.16, 19.48], [0.0, 2.32, 20.75], [-6.03, 1.16, 23.85], [-0.0, 0.01, 25.04], [-2.0, 3.47, 27.76], [-6.16, 1.19, 29.19], [-8.04, 0.01, 6.98], [-2.01, 5.81, 8.25], [-2.01, 5.81, 11.05], [-6.03, 3.48, 12.32], [-2.01, 5.81, 15.42], [-8.04, 4.64, 16.69], [0.0, 4.64, 19.48], [-2.01, 5.81, 20.75], [-0.0, 4.64, 23.85], [-2.01, 3.48, 25.03], [-3.98, 6.93, 28.29], [-0.08, 4.7, 29.13], [-2.76, 0.22, 49.02], [-0.18, 2.07, 48.09], [-2.31, 4.36, 47.97], [-7.04, 4.72, 47.76], [-0.61, 3.72, 47.46], [-6.87, 0.13, 47.33], [-4.55, 3.7, 47.31], [-2.75, 6.96, 47.31], [-4.47, 6.06, 46.96], [-0.94, 6.52, 46.64], [-3.2, 1.75, 46.69], [-6.21, 2.15, 46.07], [-0.88, 3.59, 45.62], [-4.2, 4.11, 45.1], [-6.36, 6.47, 45.07], [-2.89, 6.68, 44.7], [-4.59, 5.87, 44.54], [-2.51, 2.2, 44.39], [-0.58, 5.63, 44.32], [-6.54, 2.03, 44.24], [-0.21, 1.2, 43.92], [-4.81, 1.42, 43.67], [-6.84, 3.77, 43.69], [-2.1, 4.21, 42.99], [-4.82, 5.69, 42.71], [-0.01, 6.15, 42.03], [-2.13, 1.52, 42.03], [-6.7, 1.74, 41.78], [-0.37, 0.93, 41.51], [-6.37, 4.26, 41.36], [-4.39, 0.69, 41.32], [-2.35, 4.02, 41.17], [-4.07, 3.2, 40.9], [-0.59, 3.43, 40.65], [-2.71, 5.76, 40.65], [-5.94, 6.22, 39.96], [-0.62, 0.74, 39.68], [-3.85, 1.2, 39.0], [-5.97, 3.53, 38.99], [-2.49, 3.75, 38.74], [-4.21, 2.94, 38.48], [-2.17, 6.27, 38.32], [-0.19, 2.7, 38.29], [-6.19, 6.03, 38.13], [-7.91, 5.21, 37.87], [-4.43, 5.44, 37.62], [-6.55, 0.81, 37.62], [-1.74, 1.26, 36.93], [-4.46, 2.75, 36.65], [-7.78, 3.2, 35.95], [-1.76, 5.53, 35.98], [-6.35, 5.76, 35.75], [-0.02, 4.95, 35.4], [-6.02, 1.32, 35.34], [-4.02, 4.75, 35.25], [-1.96, 1.11, 35.09], [-3.66, 0.3, 34.88], [-0.2, 0.47, 34.6], [-2.33, 2.86, 34.54], [-5.67, 3.37, 34.1], [-0.35, 4.84, 33.56], [-3.38, 5.24, 32.93], [-5.66, 0.43, 33.06], [-2.06, 0.86, 32.72], [-3.84, 0.06, 32.44], [-1.97, 3.26, 32.26], [-7.74, 6.81, 32.25], [-5.92, 3.19, 32.27], [-7.6, 2.29, 32.05], [-4.2, 2.46, 31.87], [-6.23, 4.86, 31.65], [-3.93, 6.84, 30.69]], "relaxed_positions_A": [[-2.01, 3.49, 6.98], [-4.02, 2.33, 8.25], [-4.02, 2.32, 11.05], [0.0, 0.0, 12.32], [-4.02, 2.32, 15.42], [-2.01, 1.16, 16.69], [-2.01, 1.16, 19.48], [-4.02, 2.32, 20.75], [-2.01, 1.16, 23.85], [-4.01, 0.0, 25.35], [-6.12, 3.48, 27.87], [-1.81, 1.29, 29.15], [-4.02, 0.01, 6.98], [-6.03, 5.81, 8.25], [-6.03, 5.81, 11.05], [-2.01, 3.48, 12.32], [-6.03, 5.81, 15.42], [-4.02, 4.64, 16.69], [-4.02, 4.64, 19.48], [-6.03, 5.81, 20.75], [-4.02, 4.64, 23.85], [-6.04, 3.48, 25.08], [-8.04, 0.0, 27.77], [-4.01, 4.4, 29.12], [-6.03, 3.49, 6.98], [-8.04, 2.33, 8.25], [0.0, 2.32, 11.05], [-4.02, 0.0, 12.32], [0.0, 2.32, 15.42], [-6.03, 1.16, 16.69], [-6.03, 1.16, 19.48], [0.0, 2.32, 20.75], [-6.03, 1.16, 23.85], [-0.0, 0.01, 25.03], [-2.0, 3.5, 27.74], [-6.19, 1.19, 29.17], [-8.04, 0.01, 6.98], [-2.01, 5.81, 8.25], [-2.01, 5.81, 11.05], [-6.03, 3.48, 12.32], [-2.01, 5.81, 15.42], [-8.04, 4.64, 16.69], [0.0, 4.64, 19.48], [-2.01, 5.81, 20.75], [0.0, 4.64, 23.85], [-2.01, 3.48, 25.02], [-3.98, 6.94, 28.4], [-0.1, 4.71, 29.16], [-2.75, 0.23, 49.03], [-0.17, 2.08, 48.1], [-2.31, 4.37, 47.98], [-7.03, 4.72, 47.78], [-0.6, 3.73, 47.47], [-6.86, 0.13, 47.34], [-4.54, 3.7, 47.32], [-2.74, 6.96, 47.32], [-4.46, 6.06, 46.97], [-0.93, 6.53, 46.65], [-3.19, 1.75, 46.7], [-6.2, 2.15, 46.08], [-0.88, 3.6, 45.63], [-4.19, 4.12, 45.11], [-6.35, 6.48, 45.08], [-2.88, 6.68, 44.71], [-4.58, 5.87, 44.55], [-2.51, 2.21, 44.4], [-0.57, 5.64, 44.33], [-6.53, 2.03, 44.25], [-0.2, 1.21, 43.93], [-4.8, 1.43, 43.68], [-6.83, 3.77, 43.7], [-2.09, 4.21, 43.01], [-4.81, 5.7, 42.72], [0.0, 6.16, 42.04], [-2.12, 1.53, 42.04], [-6.69, 1.75, 41.79], [-0.36, 0.93, 41.52], [-6.37, 4.27, 41.37], [-4.38, 0.69, 41.33], [-2.34, 4.03, 41.18], [-4.07, 3.21, 40.92], [-0.58, 3.43, 40.66], [-2.7, 5.77, 40.66], [-5.93, 6.23, 39.97], [-0.61, 0.74, 39.69], [-3.84, 1.2, 39.01], [-5.96, 3.54, 39.01], [-2.48, 3.76, 38.75], [-4.2, 2.94, 38.49], [-2.16, 6.28, 38.33], [-0.18, 2.7, 38.3], [-6.19, 6.04, 38.15], [-7.91, 5.22, 37.88], [-4.43, 5.44, 37.63], [-6.54, 0.81, 37.63], [-1.73, 1.27, 36.94], [-4.45, 2.76, 36.66], [-7.79, 3.19, 35.95], [-1.74, 5.55, 35.96], [-6.34, 5.76, 35.75], [-0.01, 4.94, 35.41], [-6.0, 1.32, 35.34], [-4.01, 4.75, 35.27], [-1.95, 1.1, 35.11], [-3.66, 0.3, 34.87], [-0.19, 0.47, 34.6], [-2.31, 2.86, 34.56], [-5.67, 3.39, 34.1], [-0.32, 4.83, 33.56], [-3.37, 5.25, 32.92], [-5.64, 0.45, 33.05], [-2.06, 0.86, 32.72], [-3.83, 0.05, 32.44], [-1.95, 3.24, 32.28], [-7.72, 6.82, 32.26], [-5.91, 3.21, 32.27], [-7.58, 2.3, 32.02], [-4.21, 2.46, 31.84], [-6.2, 4.88, 31.63], [-3.9, 6.85, 30.67]], "largest_force_eV_per_A": 0.07}, "notes_on_the_results": {"warnings": ["LaNbO₄'s bare levels, and so the dipole, are those of its partly filled plane, and may be far from a real surface's. So may the line-up, where the crystals hardly bond."]}, "run_times": ["structure search with the learned potential PET-MAD and D3 (120 atoms): 163 s on 16 vCPUs (Intel Xeon).", "r²SCAN+rVV10 potentials and edges of a bulk crystal in our DFT code, 2 runs (4 to 12 atoms): 7 to 8 s each on 16 vCPUs (AMD EPYC, Intel Xeon).", "HSE06 band edges of a bulk crystal in our DFT code, 2 runs (4 to 12 atoms): 13 to 18 s each on 16 vCPUs (AMD EPYC, Intel Xeon).", "r²SCAN+rVV10 relaxation of a slab in our DFT code, 3 runs (48 to 120 atoms): 41 to 333 s each on 16 vCPUs (AMD EPYC).", "r²SCAN+rVV10 single point of a slab in our DFT code, 3 runs (48 to 120 atoms): 53 to 197 s each on 16 vCPUs (AMD EPYC)."]}